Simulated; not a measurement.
{"series": "Interstitials diffusing along the Σ3 (111)[1-10] symmetric tilt boundary of TiN (rock salt)", "what_changes": "the moving element", "about": "These values are gathered from the members' own records, and the series may have further members that aren't given here. A pair of members is compared in the methods that have both. The methods disagree on it if two put it in opposite orders, each by more than any stated margin, and it's otherwise too close to tell if one is within that margin. Signs are counted likewise. A percentage is null where the mean size is within the margin. Agreement between methods doesn't show that they're right.", "quantities": [{"quantity": "migration barrier in the easiest direction, in eV", "methods_and_checks": [{"for": ["H as an interstitial", "the N interstitial", "O as an interstitial, or on a site beside an interstitial N atom", "F as an interstitial, or on a site beside an interstitial N atom", "Al as an interstitial", "Cl as an interstitial", "the Ti interstitial", "Cu as an interstitial", "Ru as an interstitial"], "about": "r²SCAN forms and saddles in the DFT code, from a learned potential's search, with the other methods as single points on those structures, scaled to their own lattices. They're at 0 K, with one defect in a small periodic cell. Each migration barrier counts from the lowest state in its own cell, so a boundary that binds the mover can have a higher one than the crystal and still carry more. A migration barrier leaves out the cost of forming the defect. No antisites were sought. Too few measurements could be compared to pass or fail our migration barriers in conducting compounds. The mean error of r²SCAN was 1.56 eV for 3 loosely measured activation energies of guests in films of TiN (205% of their size, with all of ours too high). Such measurements disagree widely, and a film may have open gaps between its grains."}, {"for": ["Co as an interstitial"], "about": "r²SCAN forms and saddles in the DFT code, from a learned potential's search, with the other methods as single points on those structures, scaled to their own lattices. They're at 0 K, with one defect in a small periodic cell. Each migration barrier counts from the lowest state in its own cell, so a boundary that binds the mover can have a higher one than the crystal and still carry more. A migration barrier leaves out the cost of forming the defect. No antisites were sought. Too few measurements could be compared to pass or fail our migration barriers in conducting compounds. The mean error of r²SCAN was 1.56 eV for 3 loosely measured activation energies of guests in films of TiN (205% of their size, with all of ours too high). Such measurements disagree widely, and a film may have open gaps between its grains."}], "members": [{"member": "H as an interstitial", "r²SCAN": 1.5, "RPBE": 1.29}, {"member": "the N interstitial", "r²SCAN": 0.94, "RPBE": 0.98}, {"member": "O as an interstitial, or on a site beside an interstitial N atom", "r²SCAN": 2.17, "RPBE": 1.79}, {"member": "F as an interstitial, or on a site beside an interstitial N atom", "r²SCAN": 2.46, "RPBE": 2.03}, {"member": "Al as an interstitial", "r²SCAN": 1.73, "RPBE": 1.55}, {"member": "Cl as an interstitial", "note": "At the boundary its lowest form is Cl on N and what that has displaced, which in r²SCAN is 2.22 eV under the lowest listed one with no antisite. In the perfect crystal its lowest form is Cl on N and what that has displaced, which in r²SCAN is 2.68 eV under the lowest listed one with no antisite. For Cl as an interstitial, at the boundary: its lowest form has an atom on another element's site, and might come apart. Such forms weren't sought systematically, so other cells may have one that was missed. In r²SCAN, at the relaxations' settings, it lies 2.18 eV under the lowest relaxed form with none, from which its barriers would be that much lower. The relaxed hops of its routes don't pass that form, so its barriers assume equilibrium between the forms, and leaving it may take more. For Cl as an interstitial, at the boundary: its route along [1-10] passes a form with an atom on another element's site, and such routes weren't sought systematically. For Cl as an interstitial, at the boundary: its lowest form also has N of the clean cell over 0.7 Å from any site, as when the guest pushes an atom aside or takes its place.", "r²SCAN": 2.61, "RPBE": 2.25}, {"member": "the Ti interstitial", "r²SCAN": 1.11, "RPBE": 1.2}, {"member": "Co as an interstitial", "note": "For Co as an interstitial, at the boundary: its lowest form also has Ti of the clean cell over 0.7 Å from any site, as when the guest pushes an atom aside or takes its place.", "r²SCAN": 0.74, "RPBE": 0.78}, {"member": "Cu as an interstitial", "r²SCAN": 0.71, "RPBE": 0.58}, {"member": "Ru as an interstitial", "note": "For Ru as an interstitial, at the boundary: its lowest form also has Ti of the clean cell over 0.7 Å from any site, as when the guest pushes an atom aside or takes its place.", "r²SCAN": 1.73, "RPBE": 1.68}], "agreement": {"margin": 0.05, "RPBE against r²SCAN": {"on_each_member's_sign": {"agree": 10, "disagree": 0}, "on_each_pair's_order": {"agree": 43, "disagree": 0, "too_close_to_tell": 2}, "mean_difference": -0.157, "mean_absolute_difference_as_percent_of_the_mean_size": 12.2, "mean_absolute_difference_in_changes_between_members_as_percent_of_their_mean_size": 27.2}}}, {"quantity": "segregation energy of the lowest state, in eV (negative where it's bound)", "methods_and_checks": [{"for": ["H as an interstitial", "the N interstitial", "O as an interstitial, or on a site beside an interstitial N atom", "F as an interstitial, or on a site beside an interstitial N atom"], "about": "r²SCAN forms and saddles in the DFT code, from a learned potential's search, with the other methods as single points on those structures, scaled to their own lattices. They're at 0 K, with one defect in a small periodic cell. Each migration barrier counts from the lowest state in its own cell, so a boundary that binds the mover can have a higher one than the crystal and still carry more. A migration barrier leaves out the cost of forming the defect. No antisites were sought. Too few measurements could be compared to pass or fail our migration barriers in conducting compounds. The mean error of r²SCAN was 1.56 eV for 3 loosely measured activation energies of guests in films of TiN (205% of their size, with all of ours too high). Such measurements disagree widely, and a film may have open gaps between its grains."}, {"for": ["Al as an interstitial", "Cl as an interstitial", "the Ti interstitial", "Cu as an interstitial", "Ru as an interstitial"], "about": "r²SCAN forms and saddles in the DFT code, from a learned potential's search, with the other methods as single points on those structures, scaled to their own lattices. They're at 0 K, with one defect in a small periodic cell. Each migration barrier counts from the lowest state in its own cell, so a boundary that binds the mover can have a higher one than the crystal and still carry more. A migration barrier leaves out the cost of forming the defect. No antisites were sought. Too few measurements could be compared to pass or fail our migration barriers in conducting compounds. The mean error of r²SCAN was 1.56 eV for 3 loosely measured activation energies of guests in films of TiN (205% of their size, with all of ours too high). Such measurements disagree widely, and a film may have open gaps between its grains. The perfect crystal's energy, from which a segregation energy counts, is corrected to a cell of 432 sites, by r²SCAN's change there, in every method. "}, {"for": ["Co as an interstitial"], "about": "r²SCAN forms and saddles in the DFT code, from a learned potential's search, with the other methods as single points on those structures, scaled to their own lattices. They're at 0 K, with one defect in a small periodic cell. Each migration barrier counts from the lowest state in its own cell, so a boundary that binds the mover can have a higher one than the crystal and still carry more. A migration barrier leaves out the cost of forming the defect. No antisites were sought. Too few measurements could be compared to pass or fail our migration barriers in conducting compounds. The mean error of r²SCAN was 1.56 eV for 3 loosely measured activation energies of guests in films of TiN (205% of their size, with all of ours too high). Such measurements disagree widely, and a film may have open gaps between its grains. The perfect crystal's energy, from which a segregation energy counts, is corrected to a cell of 432 sites, by r²SCAN's change there, in every method. "}], "members": [{"member": "H as an interstitial", "r²SCAN": -1.41, "RPBE": -1.26}, {"member": "the N interstitial", "r²SCAN": -0.72, "RPBE": -0.66}, {"member": "O as an interstitial, or on a site beside an interstitial N atom", "r²SCAN": -1.72, "RPBE": -1.47}, {"member": "F as an interstitial, or on a site beside an interstitial N atom", "r²SCAN": -2.2, "RPBE": -1.89}, {"member": "Al as an interstitial", "r²SCAN": -0.22, "RPBE": -0.16}, {"member": "Cl as an interstitial", "note": "At the boundary its lowest form is Cl on N and what that has displaced, which in r²SCAN is 2.22 eV under the lowest listed one with no antisite. In the perfect crystal its lowest form is Cl on N and what that has displaced, which in r²SCAN is 2.68 eV under the lowest listed one with no antisite. For Cl as an interstitial, at the boundary: its lowest form has an atom on another element's site, and might come apart. Such forms weren't sought systematically, so other cells may have one that was missed. In r²SCAN, at the relaxations' settings, it lies 2.18 eV under the lowest relaxed form with none, from which its barriers would be that much lower. The relaxed hops of its routes don't pass that form, so its barriers assume equilibrium between the forms, and leaving it may take more. For Cl as an interstitial, at the boundary: its route along [1-10] passes a form with an atom on another element's site, and such routes weren't sought systematically. For Cl as an interstitial, at the boundary: its lowest form also has N of the clean cell over 0.7 Å from any site, as when the guest pushes an atom aside or takes its place. For Cl as an interstitial, in the perfect crystal: its lowest form has an atom on another element's site, and might come apart. Such forms weren't sought systematically, so other cells may have one that was missed. In r²SCAN, at the relaxations' settings, it lies 2.63 eV under the lowest relaxed form with none, from which its barriers would be that much lower. For Cl as an interstitial, in the perfect crystal: its route in any direction passes a form with an atom on another element's site, and such routes weren't sought systematically. For Cl as an interstitial, in the perfect crystal: its lowest form also has N of the clean cell over 0.7 Å from any site, as when the guest pushes an atom aside or takes its place.", "r²SCAN": -1.0, "RPBE": -0.7}, {"member": "the Ti interstitial", "r²SCAN": -1.44, "RPBE": -1.25}, {"member": "Co as an interstitial", "note": "For Co as an interstitial, at the boundary: its lowest form also has Ti of the clean cell over 0.7 Å from any site, as when the guest pushes an atom aside or takes its place.", "r²SCAN": -0.08, "RPBE": -0.19}, {"member": "Cu as an interstitial", "r²SCAN": -0.15, "RPBE": -0.12}, {"member": "Ru as an interstitial", "note": "For Ru as an interstitial, at the boundary: its lowest form also has Ti of the clean cell over 0.7 Å from any site, as when the guest pushes an atom aside or takes its place. For Ru as an interstitial, in the perfect crystal: its lowest form also has Ti of the clean cell over 0.7 Å from any site, as when the guest pushes an atom aside or takes its place.", "r²SCAN": -1.66, "RPBE": -1.5}], "agreement": {"margin": 0.05, "RPBE against r²SCAN": {"on_each_member's_sign": {"agree": 10, "disagree": 0}, "on_each_pair's_order": {"agree": 39, "disagree": 1, "too_close_to_tell": 5}, "mean_difference": 0.14, "mean_absolute_difference_as_percent_of_the_mean_size": 15.3, "mean_absolute_difference_in_changes_between_members_as_percent_of_their_mean_size": 17.6}}}, {"quantity": "migration barrier in the easiest direction less the perfect crystal's, in eV"}, {"quantity": "activation energy of that mover's dilute flux in the easiest direction less the perfect crystal's, in eV (with the segregation energy counted)"}]}